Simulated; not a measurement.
{"material": "P-3m1 La₂O₂S(0001) on P2₁2₁2₁ GeF₂(101)", "family": "junctions of semiconductors and insulators", "design": {"substrate": "GeF2", "film": "La2O2S", "fit": 1}, "method": "One abrupt interface between two stoichiometric slabs in vacuum, at 0 K, with the film strained to the substrate. Indices are on the axes of each space group's standard setting. Each crystal was relaxed beforehand in r²SCAN+rVV10 in VASP. The learned potential PET-MAD ranked its faces and endings, and with D3 chose the arrangement, and but for magnetic metals and some other magnets set the film's thinning and inner displacements and each slab's far face, which DFT holds as they are. r²SCAN+rVV10 in our DFT code (PAW, 480 eV, dipole correction) relaxed up to 6 Å on each side of the interface, and the same atoms of each slab alone, for up to three pairs of endings. The values are those of the pair with the highest work of separation less the cost of its two cuts, which is the potential's less what the bare slabs gain in DFT. Band edges are those of the unstrained bulk crystals in HSE06, plus any spin–orbit shift from r²SCAN in VASP, lined up by the atoms' potentials in each slab's middle, and followed to the interface along any field there.", "check_against_measurements": {"summary": "The valence offsets were compared with published measurements on 103 pairs, whatever face was measured, and the conduction offsets on 40, many of them derived from measured gaps. They were 0.91 and 0.93 eV off (root mean square). Half of the valence offsets were within 0.38 eV, but 19 missed by over 1 eV, and the worst by 3.9 eV. Sorted afterwards, those with a face that is said to be made neutral by a partly filled plane, or with a warning of a field, did no better than predicting no change, and those with a gap of over 6 eV were about 1.2 eV off. The work and the dipole are unchecked. About a fifth of the library was added after this comparison: most of its magnets, ordered alloys and semimetals, every crystal of over 24 atoms, and those with Pr, Nd or a noble gas.", "properties": {"valence offset": {"bar": "missed, with a mean error in a change of 0.92 eV, against a bar of 0.35 and 1.76 for predicting no change", "least_change_taken_as_resolved": "0.95 eV"}, "conduction offset": {"bar": "missed, with a mean error in a change of 0.70 eV, against a bar of 0.35 and 1.42 for predicting no change", "least_change_taken_as_resolved": "0.95 eV"}}}, "warnings": ["Nothing tests how far the two crystals would react in time, or whether this interface could be grown. Other faces, endings or oxygen contents can give very different values."], "caution": "Some of these results are doubtful; see the notes after them.", "substrate": {"formula": "GeF2", "space_group": "P2_12_12_1", "lattice_lengths_A": [4.41, 5.09, 7.952], "face": "(101)", "cells_in_the_ending": 1, "outer_planes_before_relaxing": "GeF, F at 0.5 Å, GeF at 1.0 Å, F₂ at 1.5 Å", "on_the_relaxed_bare_face": "each element's outermost atom lies at a depth of 0.0 Å for Ge and 0.3 Å for F", "hse06_gap_eV": 5.14, "r2scan_rvv10_gap_without_spin_orbit_coupling_eV": 4.42, "spin_orbit_coupling_included": true, "bare_ionisation_energy_eV": 7.22, "bare_electron_affinity_eV": 2.08}, "film": {"formula": "La2O2S", "space_group": "P-3m1", "lattice_lengths_A": [4.042, 4.042, 6.931], "face": "(0001)", "cells_in_the_ending": 1, "outer_planes_before_relaxing": "O, La at 0.6 Å, S at 2.6 Å", "on_the_relaxed_bare_face": "each element's outermost atom lies at a depth of 0.0 Å for O, 0.6 Å for La and 2.6 Å for S", "note": "The lattice lengths are the unstrained crystal's, and the bare levels the strained film's.", "hse06_gap_eV": 4.08, "r2scan_rvv10_gap_without_spin_orbit_coupling_eV": 3.34, "spin_orbit_coupling_included": true, "bare_ionisation_energy_eV": 5.73, "bare_electron_affinity_eV": 1.65}, "fit": "7 cells of La₂O₂S(0001) on 2 of GeF₂(101), with [1-540] along [010], in 92.6 Å² and 225 atoms; the film is strained by −1.8% and −4.8% in the plane and +3.0% along its normal", "values": {"valence_offset_eV": 0.99, "conduction_offset_eV": -0.07, "work_of_separation_J_per_m2": 0.57, "shortest_distance_across_A": 1.86, "interface_dipole_eV": -0.5, "alignment": "between types I and II, as the two conduction edges are nearly level"}, "standard_errors": {}, "definitions": {"valence_offset_eV": "The film's valence edge less the substrate's.", "conduction_offset_eV": "The film's conduction edge less the substrate's.", "work_of_separation_J_per_m2": "The energy to part the interface into two relaxed slabs, with the film still strained.", "shortest_distance_across_A": "The shortest distance between an atom of the substrate and one of the film.", "interface_dipole_eV": "How far joining raises the film's levels against the substrate's, from where a common vacuum level puts them."}, "search": ["the learned potential PET-MAD, with D3's dispersion, relaxed 32 placings, and has a work of separation of 0.71 J/m² for this one", "GeF₂ ends, before relaxing and in one cell of its face, in GeF, F at 0.5 Å, GeF at 1.0 Å, F₂ at 1.5 Å", "La₂O₂S ends, before relaxing and in one cell of its face, in O, La at 0.6 Å, S at 2.6 Å"], "other_endings": [], "bonding": "shortest distance across 1.86 Å (O–Ge, the film's atom first); contacts within 1.17 times their covalent radii and 0.7 Å of both atoms' shortest: O–Ge 2.2 per nm² at 1.86–1.92 Å, La–F 6.5 per nm² at 2.54–2.73 Å", "structure": {"cell_A": [[-10.181, 0.0, 0.0], [-5.09, -9.093, 0.0], [0.0, 0.0, 53.76]], "symbols": "Ge F F Ge F F F F Ge F F Ge Ge F F Ge F F F F Ge F F Ge Ge F F Ge F F F F Ge F F Ge Ge F F Ge F F F F Ge F F Ge Ge F F Ge F F F F Ge F F Ge Ge F F Ge F F F F Ge F F Ge Ge F F Ge F F F F Ge F F Ge Ge F F Ge F F F F Ge F F Ge Ge F F Ge F F F F Ge F F Ge Ge F F Ge F F F F Ge F F Ge O La S La O O La S La O O La S La O O La S La O O La S La O O La S La O O La S La O O La S La O O La S La O O La S La O O La S La O O La S La O O La S La O O La S La O O La S La O O La S La O O La S La O O La S La O O La S La O O La S La O O La S La O", "substrate_atoms": 120, "positions_from_the_learned_potential_A": [[-10.17, -5.57, 6.66], [-5.56, -8.39, 6.92], [-9.71, -3.86, 7.07], [-7.56, -2.56, 7.54], [-8.8, -1.13, 7.57], [-8.77, -6.22, 7.76], [-6.23, -5.58, 8.26], [-6.24, -1.36, 8.47], [-15.19, -8.95, 8.51], [-7.23, -7.85, 9.22], [-8.05, -3.08, 9.22], [-7.61, -6.12, 9.54], [-10.18, -3.33, 10.65], [-5.56, -6.28, 10.89], [-9.75, -1.62, 11.13], [-7.65, -0.47, 11.61], [-8.81, -8.08, 11.69], [-8.99, -4.0, 11.97], [-6.44, -3.22, 12.25], [-6.29, -8.25, 12.51], [-5.13, -6.74, 12.61], [-7.16, -5.65, 13.04], [-8.11, -0.94, 13.35], [-7.6, -3.93, 13.57], [-10.14, -1.15, 14.5], [-5.56, -4.14, 14.72], [-9.71, -8.52, 15.03], [-7.68, -7.43, 15.46], [-8.83, -5.93, 15.56], [-8.99, -1.86, 15.83], [-6.44, -1.08, 16.1], [-6.29, -6.11, 16.37], [-5.13, -4.61, 16.47], [-7.16, -3.52, 16.9], [-8.11, -7.89, 17.21], [-7.6, -1.79, 17.43], [-10.14, -8.11, 18.36], [-5.56, -2.0, 18.58], [-9.71, -6.38, 18.89], [-7.68, -5.29, 19.31], [-8.83, -3.79, 19.41], [-8.99, -8.82, 19.68], [-6.41, -8.06, 20.16], [-6.38, -3.9, 20.11], [-5.2, -2.45, 20.33], [-7.15, -1.37, 20.77], [-8.21, -5.8, 21.07], [-7.65, -8.84, 21.31], [-9.09, -5.73, 22.89], [-10.46, -0.76, 22.94], [-9.05, -3.94, 22.82], [-6.88, -2.93, 24.11], [-8.16, -1.63, 24.07], [-7.38, -5.78, 23.52], [-5.47, -6.08, 25.67], [-5.79, -1.61, 25.37], [-4.84, -0.08, 24.7], [-6.54, -8.28, 24.56], [-7.63, -3.65, 25.62], [-7.07, -6.99, 25.75], [-5.08, -5.57, 6.66], [-10.65, -8.39, 6.92], [-4.61, -3.86, 7.07], [-2.47, -2.56, 7.54], [-3.71, -1.13, 7.57], [-3.68, -6.22, 7.76], [-11.32, -5.58, 8.26], [-1.15, -1.36, 8.47], [-10.1, -8.95, 8.51], [-12.32, -7.85, 9.22], [-2.96, -3.08, 9.22], [-12.7, -6.12, 9.54], [-5.09, -3.33, 10.65], [-10.65, -6.28, 10.89], [-4.66, -1.62, 11.13], [-2.56, -0.47, 11.61], [-13.9, -8.08, 11.69], [-3.9, -4.0, 11.97], [-11.53, -3.22, 12.25], [-11.38, -8.25, 12.51], [-10.22, -6.74, 12.61], [-12.25, -5.65, 13.04], [-3.02, -0.94, 13.35], [-2.51, -3.93, 13.57], [-5.05, -1.15, 14.5], [-10.65, -4.14, 14.72], [-14.8, -8.52, 15.03], [-12.77, -7.43, 15.46], [-3.74, -5.93, 15.56], [-3.9, -1.86, 15.83], [-1.35, -1.08, 16.1], [-11.38, -6.11, 16.37], [-10.22, -4.61, 16.47], [-2.07, -3.52, 16.9], [-13.2, -7.89, 17.21], [-2.51, -1.79, 17.43], [-5.05, -8.11, 18.36], [-10.65, -2.0, 18.58], [-4.62, -6.38, 18.89], [-12.77, -5.29, 19.31], [-3.74, -3.79, 19.41], [-14.08, -8.82, 19.68], [-11.52, -8.02, 20.15], [-11.37, -4.0, 20.27], [-10.22, -2.49, 20.34], [-2.13, -1.41, 20.74], [-13.28, -5.75, 21.09], [-12.77, -8.78, 21.33], [-4.82, -5.36, 22.19], [-5.83, -0.09, 23.18], [-3.63, -4.51, 23.42], [-2.4, -2.99, 24.12], [-3.57, -1.76, 23.42], [-4.63, -6.98, 22.86], [-11.3, -5.3, 25.69], [-10.6, -1.34, 25.57], [-9.71, -0.12, 24.45], [-11.48, -8.14, 25.63], [-3.46, -3.04, 25.64], [-12.72, -6.54, 25.38], [-7.75, -3.53, 47.1], [-8.47, -1.38, 46.47], [-6.28, -1.81, 44.46], [-7.73, -3.54, 42.47], [-8.44, -1.39, 41.8], [-7.74, -3.54, 39.98], [-8.45, -1.39, 39.31], [-6.27, -1.82, 37.32], [-7.73, -3.55, 35.33], [-8.44, -1.39, 34.66], [-7.74, -3.54, 32.84], [-8.45, -1.39, 32.15], [-6.24, -1.81, 30.17], [-7.71, -3.55, 28.11], [-8.38, -1.36, 27.59], [-8.48, -7.43, 47.1], [-9.19, -5.28, 46.47], [-7.01, -5.71, 44.46], [-8.46, -7.44, 42.47], [-9.16, -5.29, 41.8], [-8.47, -7.44, 39.98], [-9.18, -5.28, 39.31], [-7.0, -5.71, 37.32], [-8.46, -7.44, 35.33], [-9.16, -5.29, 34.66], [-8.47, -7.44, 32.84], [-9.18, -5.28, 32.17], [-6.98, -5.73, 30.23], [-8.54, -7.45, 28.41], [-9.14, -5.33, 27.75], [-11.39, -4.83, 47.1], [-1.92, -2.68, 46.47], [-9.92, -3.11, 44.46], [-11.36, -4.84, 42.47], [-1.89, -2.69, 41.8], [-11.38, -4.84, 39.98], [-1.91, -2.68, 39.31], [-9.91, -3.12, 37.32], [-11.37, -4.85, 35.33], [-1.89, -2.69, 34.66], [-11.38, -4.84, 32.84], [-1.9, -2.69, 32.15], [-9.87, -3.11, 30.2], [-11.29, -4.82, 28.15], [-1.77, -2.71, 27.73], [-12.12, -8.73, 47.1], [-12.83, -6.57, 46.47], [-10.65, -7.01, 44.46], [-12.09, -8.74, 42.47], [-12.8, -6.59, 41.8], [-12.11, -8.74, 39.98], [-12.82, -6.58, 39.31], [-10.64, -7.01, 37.32], [-12.09, -8.74, 35.33], [-12.8, -6.59, 34.66], [-12.11, -8.74, 32.84], [-12.83, -6.58, 32.17], [-10.72, -7.02, 30.21], [-12.03, -8.84, 28.11], [-12.92, -6.62, 27.24], [-4.84, -6.13, 47.1], [-5.56, -3.98, 46.47], [-3.37, -4.41, 44.46], [-4.82, -6.14, 42.47], [-5.53, -3.99, 41.8], [-4.84, -6.14, 39.98], [-5.55, -3.98, 39.31], [-3.37, -4.41, 37.32], [-4.82, -6.15, 35.33], [-5.53, -3.99, 34.66], [-4.84, -6.14, 32.84], [-5.54, -3.98, 32.16], [-3.34, -4.44, 30.17], [-4.86, -6.08, 28.2], [-5.51, -4.01, 27.71], [-10.66, -0.94, 47.1], [-6.28, -7.87, 46.47], [-14.28, -8.31, 44.46], [-10.64, -0.95, 42.47], [-6.26, -7.89, 41.8], [-10.65, -0.94, 39.98], [-6.27, -7.88, 39.31], [-14.27, -8.31, 37.32], [-10.64, -0.95, 35.33], [-6.26, -7.89, 34.66], [-10.65, -0.94, 32.84], [-6.27, -7.89, 32.17], [-14.26, -8.29, 30.12], [-10.59, -0.96, 28.07], [-6.35, -7.86, 27.34], [-4.12, -2.23, 47.1], [-4.83, -0.08, 46.47], [-2.65, -0.51, 44.46], [-4.09, -2.25, 42.47], [-4.8, -0.1, 41.8], [-4.11, -2.24, 39.98], [-4.82, -0.09, 39.31], [-2.64, -0.52, 37.32], [-4.09, -2.25, 35.33], [-4.8, -0.1, 34.66], [-4.11, -2.24, 32.84], [-4.82, -0.1, 32.17], [-2.6, -0.53, 30.19], [-4.02, -2.29, 28.04], [-4.71, -0.11, 27.62]], "relaxed_positions_A": [[-10.17, -5.57, 6.66], [-5.56, -8.39, 6.92], [-9.71, -3.86, 7.07], [-7.56, -2.56, 7.54], [-8.8, -1.13, 7.57], [-8.77, -6.22, 7.76], [-6.23, -5.58, 8.26], [-6.24, -1.36, 8.47], [-15.19, -8.95, 8.51], [-7.23, -7.85, 9.22], [-8.05, -3.08, 9.22], [-7.61, -6.12, 9.54], [-10.18, -3.33, 10.65], [-5.56, -6.28, 10.89], [-9.75, -1.62, 11.13], [-7.65, -0.47, 11.61], [-8.81, -8.08, 11.69], [-8.99, -4.0, 11.97], [-6.44, -3.22, 12.25], [-6.29, -8.25, 12.51], [-5.13, -6.74, 12.61], [-7.16, -5.65, 13.04], [-8.11, -0.94, 13.35], [-7.6, -3.93, 13.57], [-10.14, -1.15, 14.5], [-5.56, -4.14, 14.72], [-9.71, -8.52, 15.03], [-7.68, -7.43, 15.46], [-8.83, -5.93, 15.56], [-8.99, -1.86, 15.83], [-6.44, -1.08, 16.1], [-6.29, -6.11, 16.37], [-5.13, -4.61, 16.47], [-7.16, -3.52, 16.9], [-8.11, -7.89, 17.21], [-7.6, -1.79, 17.43], [-10.14, -8.11, 18.36], [-5.56, -2.0, 18.58], [-9.71, -6.38, 18.89], [-7.68, -5.29, 19.31], [-8.83, -3.79, 19.41], [-8.99, -8.82, 19.68], [-6.39, -8.04, 20.07], [-6.45, -3.86, 20.11], [-5.22, -2.42, 20.34], [-7.09, -1.32, 20.74], [-8.23, -5.86, 21.03], [-7.55, -8.87, 21.31], [-8.95, -5.75, 22.9], [-10.58, -0.66, 22.7], [-8.98, -3.98, 22.71], [-6.94, -2.84, 23.83], [-8.24, -1.56, 23.6], [-7.17, -5.7, 23.33], [-5.43, -6.1, 25.45], [-6.04, -1.46, 25.12], [-4.88, -0.03, 24.56], [-6.62, -8.27, 24.35], [-7.75, -3.52, 25.31], [-7.07, -6.94, 25.53], [-5.08, -5.57, 6.66], [-10.65, -8.39, 6.92], [-4.61, -3.86, 7.07], [-2.47, -2.56, 7.54], [-3.71, -1.13, 7.57], [-3.68, -6.22, 7.76], [-11.32, -5.58, 8.26], [-1.15, -1.36, 8.47], [-10.1, -8.95, 8.51], [-12.32, -7.85, 9.22], [-2.96, -3.08, 9.22], [-12.7, -6.12, 9.54], [-5.09, -3.33, 10.65], [-10.65, -6.28, 10.89], [-4.66, -1.62, 11.13], [-2.56, -0.47, 11.61], [-13.9, -8.08, 11.69], [-3.9, -4.0, 11.97], [-11.53, -3.22, 12.25], [-11.38, -8.25, 12.51], [-10.22, -6.74, 12.61], [-12.25, -5.65, 13.04], [-3.02, -0.94, 13.35], [-2.51, -3.93, 13.57], [-5.05, -1.15, 14.5], [-10.65, -4.14, 14.72], [-14.8, -8.52, 15.03], [-12.77, -7.43, 15.46], [-3.74, -5.93, 15.56], [-3.9, -1.86, 15.83], [-1.35, -1.08, 16.1], [-11.38, -6.11, 16.37], [-10.22, -4.61, 16.47], [-2.07, -3.52, 16.9], [-13.2, -7.89, 17.21], [-2.51, -1.79, 17.43], [-5.05, -8.11, 18.36], [-10.65, -2.0, 18.58], [-4.62, -6.38, 18.89], [-12.77, -5.29, 19.31], [-3.74, -3.79, 19.41], [-14.08, -8.82, 19.68], [-11.49, -7.98, 20.09], [-11.4, -4.0, 20.24], [-10.24, -2.5, 20.34], [-2.1, -1.42, 20.63], [-13.22, -5.73, 21.09], [-12.7, -8.72, 21.33], [-4.85, -5.35, 22.07], [-5.8, 0.05, 22.96], [-3.78, -4.49, 23.39], [-2.51, -2.92, 23.92], [-3.62, -1.73, 23.07], [-4.7, -6.99, 22.71], [-11.48, -5.17, 25.43], [-10.67, -1.36, 25.29], [-9.8, -0.09, 24.25], [-11.37, -7.98, 25.42], [-3.61, -2.75, 25.38], [-12.78, -6.51, 25.15], [-7.84, -3.51, 46.86], [-8.55, -1.36, 46.24], [-6.37, -1.79, 44.23], [-7.81, -3.52, 42.23], [-8.52, -1.37, 41.56], [-7.83, -3.52, 39.75], [-8.54, -1.36, 39.08], [-6.36, -1.79, 37.09], [-7.81, -3.53, 35.09], [-8.52, -1.37, 34.42], [-7.83, -3.52, 32.61], [-8.53, -1.37, 31.92], [-6.33, -1.8, 29.93], [-7.8, -3.53, 27.87], [-8.48, -1.34, 27.36], [-8.56, -7.41, 46.86], [-9.28, -5.25, 46.24], [-7.09, -5.69, 44.23], [-8.54, -7.42, 42.23], [-9.25, -5.27, 41.56], [-8.56, -7.41, 39.75], [-9.27, -5.26, 39.08], [-7.09, -5.69, 37.09], [-8.54, -7.42, 35.09], [-9.25, -5.27, 34.42], [-8.56, -7.41, 32.61], [-9.27, -5.25, 31.94], [-7.07, -5.7, 29.98], [-8.63, -7.44, 28.18], [-9.23, -5.32, 27.52], [-11.47, -4.81, 46.86], [-2.01, -2.65, 46.24], [-10.0, -3.09, 44.23], [-11.45, -4.82, 42.23], [-1.98, -2.67, 41.56], [-11.47, -4.82, 39.75], [-1.99, -2.66, 39.08], [-10.0, -3.09, 37.09], [-11.45, -4.82, 35.09], [-1.98, -2.67, 34.42], [-11.47, -4.82, 32.61], [-1.98, -2.66, 31.93], [-9.96, -3.08, 29.94], [-11.38, -4.8, 27.94], [-1.87, -2.7, 27.49], [-12.2, -8.71, 46.86], [-12.91, -6.55, 46.24], [-10.73, -6.99, 44.23], [-12.18, -8.72, 42.23], [-12.88, -6.57, 41.56], [-12.19, -8.71, 39.75], [-12.9, -6.56, 39.08], [-10.72, -6.99, 37.09], [-12.18, -8.72, 35.09], [-12.88, -6.57, 34.42], [-12.19, -8.71, 32.61], [-12.91, -6.56, 31.95], [-10.8, -7.01, 29.96], [-12.13, -8.82, 27.9], [-12.99, -6.6, 27.0], [-4.93, -6.11, 46.86], [-5.64, -3.95, 46.24], [-3.46, -4.39, 44.23], [-4.9, -6.12, 42.23], [-5.61, -3.97, 41.56], [-4.92, -6.11, 39.75], [-5.63, -3.96, 39.08], [-3.45, -4.39, 37.09], [-4.91, -6.12, 35.09], [-5.61, -3.97, 34.42], [-4.92, -6.11, 32.61], [-5.62, -3.96, 31.93], [-3.42, -4.42, 29.94], [-4.93, -6.07, 28.01], [-5.58, -4.01, 27.46], [-10.75, -0.91, 46.86], [-6.37, -7.85, 46.24], [-14.37, -8.28, 44.23], [-10.72, -0.92, 42.23], [-6.34, -7.87, 41.56], [-10.74, -0.92, 39.75], [-6.36, -7.86, 39.08], [-14.36, -8.29, 37.09], [-10.72, -0.93, 35.09], [-6.34, -7.87, 34.42], [-10.74, -0.92, 32.61], [-6.35, -7.87, 31.94], [-14.35, -8.28, 29.89], [-10.69, -0.96, 27.85], [-6.44, -7.83, 27.11], [-4.2, -2.21, 46.86], [-4.91, -0.06, 46.24], [-2.73, -0.49, 44.23], [-4.18, -2.22, 42.23], [-4.89, -0.07, 41.56], [-4.19, -2.22, 39.75], [-4.9, -0.06, 39.08], [-2.72, -0.49, 37.09], [-4.18, -2.23, 35.09], [-4.89, -0.07, 34.42], [-4.19, -2.22, 32.61], [-4.9, -0.08, 31.94], [-2.68, -0.51, 29.95], [-4.12, -2.27, 27.87], [-4.81, -0.09, 27.38]], "largest_force_eV_per_A": 0.111}, "notes_on_the_results": {"warnings": ["In the slab of La₂O₂S, the elements' potentials have shifted from the bulk's by amounts that differ by 0.33 eV, and their mean places its edges.", "The joined cell has rearranged, moving an atom of F in GeF₂ by 2.1 Å, and another search could end elsewhere.", "The crystals have begun to react or mix, and the values include that. These atoms have lost at least half of their shortest bonds to their own crystal, and are bonded to the other: 3 F of GeF₂ (from Ge to La)."]}, "run_times": ["structure search with the learned potential PET-MAD and D3 (225 atoms): 671 s on 16 vCPUs (AMD EPYC).", "r²SCAN+rVV10 potentials and edges of a bulk crystal in our DFT code, 2 runs (5 to 12 atoms): 5 to 6 s each on 16 vCPUs (AMD EPYC).", "HSE06 band edges of a bulk crystal in our DFT code, 2 runs (5 to 12 atoms): 8 to 11 s each on 16 vCPUs (AMD EPYC).", "r²SCAN+rVV10 relaxation of a slab in our DFT code, 3 runs (105 to 225 atoms): 80 to 2,048 s each on 16 vCPUs (AMD EPYC, Intel Xeon).", "r²SCAN+rVV10 single point of a slab in our DFT code (225 atoms): 453 s on 60 vCPUs (Intel Xeon).", "r²SCAN+rVV10 single point of a slab in our DFT code, 2 runs (105 to 120 atoms): 140 to 219 s each on 16 vCPUs (AMD EPYC, Intel Xeon)."]}